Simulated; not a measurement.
{"series": "Competing phases: a (hkl) superlattice of perovskite CaTiO₃ and CaHfO₃, with 1 and 1 planes of cations in turn, stress-free", "what_changes": "the layers' plane", "about": "These values are gathered from the members' own records, and the series may have further members that aren't given here. A pair of members is compared in the methods that have both. The methods disagree on it if two put it in opposite orders, each by more than any stated margin, and it's otherwise too close to tell if one is within that margin. Signs are counted likewise. A percentage is null where the mean size is within the margin. Agreement between methods doesn't show that they're right.", "quantities": [{"quantity": "its energy over the compounds into which it could split, in meV per formula unit", "methods_and_checks": ["DFT in VASP at 0 K, in small ordered cells, from structures that the learned potential PET-MAD proposed. Each functional has its own relaxations, but for HSE06, which is on the r²SCAN+rVV10 structures. For such cells it has no check against measurements."], "members": [{"member": "(001)", "r²SCAN+rVV10": 64.1, "PBEsol": 61.0, "LDA": 67.8, "HSE06": 65.9}, {"member": "(110)", "r²SCAN+rVV10": 80.9, "PBEsol": 74.8, "LDA": 89.4, "HSE06": 72.6}, {"member": "(111)", "r²SCAN+rVV10": 59.9, "PBEsol": 60.5, "LDA": 62.8, "HSE06": 58.4}], "agreement": {"margin": 1.5, "all methods": {"on_each_member's_sign": {"agree": 3, "disagree": 0}, "on_each_pair's_order": {"agree": 2, "disagree": 0, "too_close_to_tell": 1}}, "PBEsol against r²SCAN+rVV10": {"on_each_member's_sign": {"agree": 3, "disagree": 0}, "on_each_pair's_order": {"agree": 2, "disagree": 0, "too_close_to_tell": 1}, "mean_difference": -2.87, "mean_absolute_difference_as_percent_of_the_mean_size": 4.8, "mean_absolute_difference_in_changes_between_members_as_percent_of_their_mean_size": 31.9}, "LDA against r²SCAN+rVV10": {"on_each_member's_sign": {"agree": 3, "disagree": 0}, "on_each_pair's_order": {"agree": 3, "disagree": 0}, "mean_difference": 5.03, "mean_absolute_difference_as_percent_of_the_mean_size": 7.4, "mean_absolute_difference_in_changes_between_members_as_percent_of_their_mean_size": 26.7}, "HSE06 against r²SCAN+rVV10": {"on_each_member's_sign": {"agree": 3, "disagree": 0}, "on_each_pair's_order": {"agree": 3, "disagree": 0}, "mean_difference": -2.67, "mean_absolute_difference_as_percent_of_the_mean_size": 5.7, "mean_absolute_difference_in_changes_between_members_as_percent_of_their_mean_size": 48.1}}}]}